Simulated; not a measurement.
{"reaction": "Si(CH3)4 + GeH2 → CH3GeH2Si(CH3)2CH3", "what": "Insertion in the gas: GeH2 inserts into the Si–CH3 bond.", "about": "One reaction of two uncharged molecules in the gas. The first is a precursor for atomic layer or chemical vapour deposition, a fragment of one or the product of its earlier exchanges, and the other a co-reactant, etchant, by-product or radical that it may meet. Such reactions run where doses overlap, and are only analogues of those on a surface. The reaction was listed by rule, so the same pair may react faster in another way, and its molecules may never have been made. Each is taken as a monomer, though some, such as BH3 and many of Al's, dimerise. Formulas show which atoms are joined, and no multiple bonds.", "method": {"program": "PySCF 2.15.1, in Gaussian basis sets with density fitting. Elements beyond Kr have scalar-relativistic core potentials, and lighter ones no relativity.", "search": "The learned potential OrbMol-v2 searched each molecule's shapes, conformers and spins. It sought the path from random guesses with the bonds half made, and by drawing the free molecules together, and followed each saddle down on both sides. Isomers of one complex are taken to interconvert freely.", "structures": "The lowest few forms of each molecule and the lowest path's saddles were relaxed in ωB97X-D3(BJ), in def2-TZVP with def2-SVP on C and H. So were that path's intermediates, and the reactants' complex and the deepest one where the potential binds them by over 34 kJ/mol, in one whole spin. That functional also gave the harmonic vibrations (by finite differences), the dipoles, the Mayer bond orders and the Hirshfeld charges, whose free atoms are spherical, spin-restricted Hartree–Fock ones.", "energies": "Single points on those structures in def2-TZVPD, with no counterpoise correction. ωB97M-V is the main method, and each molecule has the spin that is lowest in it. Open shells are unrestricted, and so is a singlet saddle, pair's complex or molecule with a partly filled d shell, where ωB97X-D3(BJ) finds that lower. Those states were tested for stability only in that functional, from which the others start. The d⁰ molecules of Cr, Ru and Os were tested too, unless a doubt says otherwise, but are taken as open shells only where all four functionals prefer that by 8 kJ/mol or more, since exact exchange favours it. Other singlet molecules are restricted and untested. r²SCAN has no exact exchange, and usually puts barriers too low. Spin–orbit coupling is left out, but for the levels of free O, OH and halogen atoms, which are from separate first-order PBE0 runs in our DFT code.", "CCSD(T)": "On restricted Hartree–Fock orbitals with a frozen core, in def2-TZVPP, plus MP2's change on going to def2-QZVPP. It isn't extrapolated to a complete basis. Transition metals' outer s and p shells, and the d shells of Ga to Br and In to I, are correlated in these valence bases with no counterpoise correction, which overbinds their saddles and complexes (by up to 26 kJ/mol, or 39%, in a few tests in MP2).", "thermal_terms": "Ideal gases at 1 bar, of rigid rotors with unscaled harmonic vibrations, each in one conformer. The entropy of modes under about 100 cm⁻¹ is damped by Grimme's formula. All the methods share these terms.", "rates": "Transition-state theory from the free reactants over each saddle, with Eckart's tunnelling. That is in series with their meeting, as hard spheres 5 Å across, and with the products' parting, by detailed balance with such a meeting (or for a single product, with its falling apart at kT/h). They're forward rates, in the limit of high pressure, with any complex in a steady state. An error of 10 kJ/mol changes one eightfold at 300 °C. The shared entropies' error can be tenfold too, and isn't in the spread."}, "known_errors": ["Against measurements on small molecules, ωB97M-V missed three of our five marks. Its reaction enthalpies are off by 7 kJ/mol on average (8%) in 27 cases with no transition metal, which passed, and by 20 (24%) in 14 with one, which missed. Its 16 rates of abstraction are off threefold on average, which passed. Its 12 other rates are off twentyfold, and their changes between like cases by 106%, which missed. The worst are its only two of transition metals: Ti(NMe2)4 with NH3 is ten million times too slow, for no known reason, and Fe(CO)4 with H2, which changes spin, 20,000 times too fast. Its 20 activation energies are off by 7 kJ/mol (42%), which missed. In that order CCSD(T), which lacks that Ti case, is off by 6%, 16%, elevenfold, eightfold and 21%. Four more cases have no calculated rate. Nearly all the rates are of silanes and germanes, and none is of Mo, W, Ru, Rh or Ir, nor of an exchange between centres, a silylation, an addition to an oxo or a transfer of O.", "In 47 random cases with a rate, most of them small, a separate search from other random starts gave one over ten times higher in 1 (2%), by 300,000 times, and over ten times lower in 2.", "DFT refines only the potential's lowest saddle for a stage, unless that fails. "], "molecules": {"Si(CH3)4": {"spin": "singlet", "reacting_bonds": ["Si–C 1.88 Å, order 1.12"], "charges_e": ["Si +0.39"], "dipole_D": 0.0, "symmetry_number": 12}, "GeH2": {"spin": "singlet", "dipole_D": 0.05, "symmetry_number": 2}, "CH3GeH2Si(CH3)2CH3": {"spin": "singlet", "reacting_bonds": ["Si–Ge 2.37 Å, order 0.94", "Ge–C 1.96 Å, order 1.06"], "charges_e": ["Si +0.30", "Ge +0.19"], "dipole_D": 1.19, "symmetry_number": 1}}, "the_parted_bond_in_the_product": "Si–C 3.57 Å, order 0.00", "reaction_enthalpy_at_298_K_kJ_mol": {"ωB97M-V": -142.5, "PW6B95-D3(BJ)": -149.4, "PBE0-D3(BJ)": -167.3, "r²SCAN-D4": -167.9, "CCSD(T)": -159.2, "range": "25.4 kJ/mol, 16% of their mean size", "signs": "agree"}, "of_which_zero_point_kJ_mol": 14.1, "reaction_entropy_at_298_K_J_mol_K": -130.3, "ωB97M-V_reaction_free_energy_at_1_bar_kJ_mol": {"100 °C": -93.1, "200 °C": -79.1, "300 °C": -65.1, "400 °C": -51.2}, "paths": [{"whole_spin": "singlet", "tries": 152, "path": "The lowest found. A lower one may exist.", "stages": [{"saddle_between": "the reactants' complex and the product, by descents on the potential, whose saddle is like this one", "imaginary_mode_cm-1": "328i", "enthalpy_over_the_free_reactants_at_298_K_kJ_mol": {"ωB97M-V": 71.4, "PW6B95-D3(BJ)": 59.5, "PBE0-D3(BJ)": 49.0, "r²SCAN-D4": 42.8, "CCSD(T)": 62.0, "range": "28.6 kJ/mol, 50% of their mean size", "signs": "agree"}, "of_which_zero_point_kJ_mol": 12.7, "entropy_at_298_K_J_mol_K": -156.4, "parting": ["Si–C 2.25 Å, order 0.53"], "forming": ["Si–Ge 2.45 Å, order 0.69", "Ge–C 2.25 Å, order 0.60"], "charge_on_the_first_reactants_atoms_e": 0.07, "structure_Å": "C 0.00 0.00 0.00; H 0.80 -0.68 0.32; H -0.22 0.72 0.80; H -0.91 -0.61 -0.17; Si 0.48 0.89 -1.58; C -0.50 2.50 -1.48; H -0.34 3.17 -2.34; H -0.15 3.03 -0.57; H -1.59 2.34 -1.37; C -0.63 0.50 -3.50; H -1.60 0.64 -2.99; H -0.83 -0.15 -4.36; H -0.26 1.45 -3.90; C 2.26 1.45 -1.76; H 2.41 2.42 -1.26; H 2.95 0.71 -1.35; H 2.51 1.59 -2.83; Ge 0.77 -1.15 -2.89; H 1.42 -1.12 -4.31; H -0.37 -2.20 -3.06"}]}], "rates": {"°C": [100, 200, 300, 400], "log10_rate_constant_cm3_per_molecule_and_s": {"ωB97M-V": [-24.6, -22.3, -20.8, -19.7], "PW6B95-D3(BJ)": [-22.9, -21.0, -19.7, -18.8], "PBE0-D3(BJ)": [-21.5, -19.9, -18.8, -18.0], "r²SCAN-D4": [-20.6, -19.2, -18.2, -17.5], "CCSD(T)": [-23.3, -21.3, -20.0, -19.0], "range": [4.0, 3.1, 2.6, 2.2]}, "ωB97M-V_log10_chance_per_collision": [-15.1, -12.9, -11.4, -10.4], "ωB97M-V_limited_at_300_°C_by": "a saddle", "ωB97M-V_tunnelling_factor_at_the_highest_saddle": [1.1, 1.0, 1.0, 1.0]}, "doubts": ["A single product has to lose its energy in collisions, so at a reactor's low pressure the rate can be far lower, or the product may fall apart in another way."], "run_times": ["search over shapes, conformers and spins, with the learned potential OrbMol-v2, 3 runs (3 to 20 atoms): 9 to 30 s each on 4 vCPUs (AMD EPYC, Intel Xeon).", "ωB97X-D3(BJ) relaxations and vibrations, and single points in four functionals, in PySCF, 2 runs (17 to 20 atoms): 282 to 801 s each on 8 vCPUs (AMD EPYC, Intel Xeon).", "ωB97X-D3(BJ) relaxations and vibrations, and single points in four functionals, in PySCF (3 atoms): 19 s on 4 vCPUs (AMD EPYC).", "search for a reaction's path, with the learned potential OrbMol-v2, 2 runs (20 atoms): 517 to 780 s each on 16 vCPUs (AMD EPYC, Intel Xeon).", "ωB97X-D3(BJ) saddle search and vibrations, and single points in four functionals, in PySCF (20 atoms): 890 s on 8 vCPUs (AMD EPYC).", "CCSD(T) in a triple-zeta basis, and MP2 in that and a quadruple-zeta one, in PySCF, 2 runs (20 atoms): 1,899 to 2,193 s each on 32 vCPUs (AMD EPYC, Intel Xeon).", "CCSD(T) in a triple-zeta basis, and MP2 in that and a quadruple-zeta one, in PySCF (17 atoms): 1,135 s on 16 vCPUs (AMD EPYC).", "CCSD(T) in a triple-zeta basis, and MP2 in that and a quadruple-zeta one, in PySCF (3 atoms): 7 s on 4 vCPUs (AMD EPYC)."]}